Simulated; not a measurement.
{"series": "Adsorption of AlMe2Cl on monoclinic HfO₂(-111)", "what_changes": "how the surface is ended", "about": "These values are gathered from the members' own records, and the series may have further members that aren't given here. A pair of members is compared in the methods that have both. The methods disagree on it if two put it in opposite orders, each by more than any stated margin, and it's otherwise too close to tell if one is within that margin. Signs are counted likewise. A percentage is null where the mean size is within the margin. Agreement between methods doesn't show that they're right.", "quantities": [{"quantity": "adsorption energy, in eV", "methods_and_checks": ["Plane-wave PAW DFT, with one adsorbate in a periodic slab's cell. A learned potential proposed the poses, r²SCAN+rVV10 relaxed the best, and the other functionals took its lowest structure, which they relaxed again on metals and left as it was elsewhere, so another form may be lower in them. Each value is for the lowest structure found in which the adsorbate stays whole, counted from the clean slab and the free adsorbate, and is negative for binding. A member that reacted in every start, or in effect in its lowest structure, is missing. Reactions weren't searched for and no barrier was calculated, so a member with no remark on a lower product may be only metastable too. Members can also differ in their cell, as each one's coverage shows, and unlike surfaces in their slab's thickness and in how fully they're ended."], "members": [{"member": "bare monoclinic HfO₂(-111)", "note": "0.8 per nm²; Al bonded to the surface's O at 1.76 Å; counted from the monomer, though its vapour can be largely dimers; its class is unchecked against measurements", "r²SCAN+rVV10": -2.94, "rev-vdW-DF2": -2.51, "RPBE-D3": -2.32, "HSE06-D3": -3.08, "ωB97M-V": -3.0}, {"member": "chlorinated monoclinic HfO₂(-111), with 2.3 terminal Cl and 6.9 bridging Cl per nm²", "note": "0.8 per nm²; Al bonded to the surface's Cl at 2.46 Å; counted from the monomer, though its vapour can be largely dimers; its class is unchecked against measurements", "r²SCAN+rVV10": -0.79, "rev-vdW-DF2": -0.69, "RPBE-D3": -0.66, "HSE06-D3": -0.94, "ωB97M-V": -0.83}, {"member": "fluorinated monoclinic HfO₂(-111), with 18.3 F per nm²", "note": "0.8 per nm²; Cl bonded to the surface's Hf at 2.66 Å, with 1 Hf–F bond of the slab opened; counted from a metastable form of the clean slab; counted from the monomer, though its vapour can be largely dimers; its class is unchecked against measurements", "r²SCAN+rVV10": -1.47, "rev-vdW-DF2": -1.16, "RPBE-D3": -0.92, "HSE06-D3": -1.58, "ωB97M-V": -1.49}, {"member": "hydroxylated monoclinic HfO₂(-111), with 2.3 terminal OH and 2.3 bridging OH per nm²", "note": "0.8 per nm²; Cl bonded to the surface's Hf at 2.68 Å; counted from the monomer, though its vapour can be largely dimers; its class is unchecked against measurements", "r²SCAN+rVV10": -2.45, "rev-vdW-DF2": -2.07, "RPBE-D3": -1.95, "HSE06-D3": -2.59, "ωB97M-V": -2.46}, {"member": "hydroxylated monoclinic HfO₂(-111), with 2.3 terminal OH, 2.3 bridging OH and 2.3 H₂O per nm²", "note": "0.8 per nm²; Al bonded to the surface's O at 1.84 Å, with 1 O–H bond of the slab opened; counted from the monomer, though its vapour can be largely dimers; its class is unchecked against measurements", "r²SCAN+rVV10": -2.26, "rev-vdW-DF2": -1.91, "RPBE-D3": -1.79, "HSE06-D3": -2.33, "ωB97M-V": -2.27}], "agreement": {"margin": 0.05, "all methods": {"on_each_member's_sign": {"agree": 5, "disagree": 0}, "on_each_pair's_order": {"agree": 10, "disagree": 0}}, "rev-vdW-DF2 against r²SCAN+rVV10": {"on_each_member's_sign": {"agree": 5, "disagree": 0}, "on_each_pair's_order": {"agree": 10, "disagree": 0}, "mean_difference": 0.314, "mean_absolute_difference_as_percent_of_the_mean_size": 15.8, "mean_absolute_difference_in_changes_between_members_as_percent_of_their_mean_size": 13.8}, "RPBE-D3 against r²SCAN+rVV10": {"on_each_member's_sign": {"agree": 5, "disagree": 0}, "on_each_pair's_order": {"agree": 10, "disagree": 0}, "mean_difference": 0.454, "mean_absolute_difference_as_percent_of_the_mean_size": 22.9, "mean_absolute_difference_in_changes_between_members_as_percent_of_their_mean_size": 20.1}, "HSE06-D3 against r²SCAN+rVV10": {"on_each_member's_sign": {"agree": 5, "disagree": 0}, "on_each_pair's_order": {"agree": 10, "disagree": 0}, "mean_difference": -0.122, "mean_absolute_difference_as_percent_of_the_mean_size": 6.2, "mean_absolute_difference_in_changes_between_members_as_percent_of_their_mean_size": 3.6}, "ωB97M-V against r²SCAN+rVV10": {"on_each_member's_sign": {"agree": 5, "disagree": 0}, "on_each_pair's_order": {"agree": 10, "disagree": 0}, "mean_difference": -0.028, "mean_absolute_difference_as_percent_of_the_mean_size": 1.4, "mean_absolute_difference_in_changes_between_members_as_percent_of_their_mean_size": 2.5}}}]}